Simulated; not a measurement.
{"series": "Adsorption of Pt(MeCp)Me3 on metals with adsorbed O", "what_changes": "the metal, with its usual cover of O", "about": "These values are gathered from the members' own records, and the series may have further members that aren't given here. A pair of members is compared in the methods that have both. The methods disagree on it if two put it in opposite orders, each by more than any stated margin, and it's otherwise too close to tell if one is within that margin. Signs are counted likewise. A percentage is null where the mean size is within the margin. Agreement between methods doesn't show that they're right.", "quantities": [{"quantity": "adsorption energy, in eV", "methods_and_checks": ["Plane-wave PAW DFT, with one adsorbate in a periodic slab's cell. A learned potential proposed the poses, r²SCAN+rVV10 relaxed the best, and the other functionals took its lowest structure, which they relaxed again on metals and left as it was elsewhere, so another form may be lower in them. Each value is for the lowest structure found in which the adsorbate stays whole, counted from the clean slab and the free adsorbate, and is negative for binding. A member that reacted in every start, or in effect in its lowest structure, is missing. Reactions weren't searched for and no barrier was calculated, so a member with no remark on a lower product may be only metastable too. Members can also differ in their cell, as each one's coverage shows, and unlike surfaces in their slab's thickness and in how fully they're ended."], "members": [{"member": "Mo(110), with half a layer of O in threefold hollows (2×1)", "note": "0.9 per nm²; no bond to the surface; its class is unchecked against measurements", "r²SCAN+rVV10": -1.02, "rev-vdW-DF2": -0.84, "vdW-DF2": -0.75}, {"member": "Ru(0001), with a quarter layer of O in hcp hollows (2×2)", "note": "1.0 per nm²; Pt bonded to the surface's Ru at 2.58 Å, with 4 Pt–C bonds much stretched; its class is unchecked against measurements; its own record has a doubt", "r²SCAN+rVV10": -1.59, "rev-vdW-DF2": -1.27, "vdW-DF2": -0.33}, {"member": "W(110), with half a layer of O in threefold hollows (2×1)", "note": "0.9 per nm²; no bond to the surface; its class is unchecked against measurements", "r²SCAN+rVV10": -0.96, "rev-vdW-DF2": -0.79, "vdW-DF2": -0.71}, {"member": "Ir(111), with a quarter layer of O in fcc hollows (2×2)", "note": "1.0 per nm²; C bonded to the surface's Ir at 2.26 Å; its class is unchecked against measurements", "r²SCAN+rVV10": -1.45, "rev-vdW-DF2": -1.2, "vdW-DF2": -0.81}], "agreement": {"margin": 0.05, "all methods": {"on_each_member's_sign": {"agree": 4, "disagree": 0}, "on_each_pair's_order": {"agree": 2, "disagree": 3, "too_close_to_tell": 1}}, "rev-vdW-DF2 against r²SCAN+rVV10": {"on_each_member's_sign": {"agree": 4, "disagree": 0}, "on_each_pair's_order": {"agree": 5, "disagree": 0, "too_close_to_tell": 1}, "mean_difference": 0.23, "mean_absolute_difference_as_percent_of_the_mean_size": 18.3, "mean_absolute_difference_in_changes_between_members_as_percent_of_their_mean_size": 22.4}, "vdW-DF2 against r²SCAN+rVV10": {"on_each_member's_sign": {"agree": 4, "disagree": 0}, "on_each_pair's_order": {"agree": 2, "disagree": 3, "too_close_to_tell": 1}, "mean_difference": 0.605, "mean_absolute_difference_as_percent_of_the_mean_size": 48.2, "mean_absolute_difference_in_changes_between_members_as_percent_of_their_mean_size": 146.6}}}]}